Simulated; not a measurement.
{"material": "Cmcm CaAg(001) on P6₃/m Si₃N₄(10-10)", "family": "metals on semiconductors and insulators", "design": {"substrate": "Si3N4", "film": "CaAg", "fit": 1}, "method": "One abrupt interface between two stoichiometric slabs in vacuum, at 0 K, with the film strained to the substrate. Indices are on the axes of each space group's standard setting. Each crystal was relaxed beforehand in r²SCAN+rVV10 in VASP. The learned potential PET-MAD ranked its faces and endings, and with D3 chose the arrangement, and but for magnetic metals and some other magnets set the film's thinning and inner displacements and each slab's far face, which DFT holds as they are. r²SCAN+rVV10 in our DFT code (PAW, 480 eV, dipole correction) relaxed up to 6 Å on each side of the interface, and the same atoms of each slab alone, for up to three pairs of endings. The values are those of the pair with the highest work of separation less the cost of its two cuts, which is the potential's less what the bare slabs gain in DFT. Band edges are those of the unstrained bulk crystals in HSE06, plus any spin–orbit shift from r²SCAN in VASP, lined up by the atoms' potentials in each slab's middle, and followed to the interface along any field there.", "check_against_measurements": {"summary": "The barriers were compared with published measurements on 249 pairs, whatever face was measured and with a pair's two barriers related by its measured gap, and were 0.45 eV off for electrons and 0.53 for holes (root mean square), with the largest misses on wide gaps. Their differences between two substrates under one metal beat predicting none, though for electrons only narrowly without the gaps of over 5 eV, but those between two metals on one substrate didn't: they were 0.44 eV off against 0.38, though 70% of those measured at 0.2 eV or more had the right sign. The works were compared with those of 62 pairs, mostly from liquid drops on ceramics or glass and then raised by 28% (the median by which the solid metals' calculated surface energies exceed their liquids' measured surface tensions), and were 0.76 J/m² too high on average, most of all on nitrides, SiC and diamond, and their differences were worse than predicting none (1.04 against 0.54 J/m²). The dipole is unchecked. Where two metals' barriers were calculated to differ by 0.65 eV or more, the measured difference was typically a third of that, so a ranking of metals is the calculation's, and may not hold in real contacts. The 25 electron barriers that were calculated at 0.6 eV or less, with 1.5 eV or more for holes, were 0.5 eV too low on average. About a fifth of the library was added after this comparison: most of its magnets, ordered alloys and semimetals, every crystal of over 24 atoms, and those with Pr, Nd or a noble gas. Eleven electron barriers with those metals, seven of them Cr's, were then 0.77 eV off, or 0.43 without Cr on BN, which was 2.2 eV too low. Three more were stopped unfinished.", "properties": {"electron barrier": {"bar": "missed, with an error in a change of substrate of 0.63 eV, against a bar of 0.40 and 1.31 for predicting no change", "least_change_taken_as_resolved": "0.65 eV"}, "hole barrier": {"bar": "missed, with an error in a change of substrate of 0.80 eV, against a bar of 0.40 and 1.71 for predicting no change", "least_change_taken_as_resolved": "0.8 eV"}}, "failed": {"a barrier's change between two metals on one substrate": "an error of 0.44 eV, against a bar of 0.40 and 0.38 for predicting no change", "work of separation": "an error in a change of 1.04 J/m², against a bar of 0.45 and 0.54 for predicting no change"}}, "known_limit": "Against measurements of liquid metals on crystals with a gap, this method's works of separation did worse than predicting no change. They are those of ideal, clean faces, and can be many times the measured ones, above all on diamond, SiC and nitrides.", "warnings": ["Nothing tests how far the two crystals would react in time, or whether this interface could be grown. Other faces, endings or oxygen contents can give very different values."], "caution": "Some of these results are doubtful; see the notes after them.", "substrate": {"formula": "Si3N4", "space_group": "P6_3/m", "lattice_lengths_A": [7.597, 7.597, 2.903], "face": "(10-10)", "cells_in_the_ending": 1, "outer_planes_before_relaxing": "Si, N₃ at 0.6 Å, Si at 1.1 Å, Si at 1.5 Å", "on_the_relaxed_bare_face": "each element's outermost atom lies at a depth of 0.0 Å for N and 0.1 Å for Si", "hse06_gap_eV": 5.79, "r2scan_rvv10_gap_without_spin_orbit_coupling_eV": 4.97, "spin_orbit_coupling_included": false, "bare_ionisation_energy_eV": 7.53, "bare_electron_affinity_eV": 1.74}, "film": {"formula": "CaAg", "space_group": "Cmcm", "lattice_lengths_A": [3.979, 11.276, 4.695], "face": "(001)", "cells_in_the_ending": 1, "outer_planes_before_relaxing": "CaAg, CaAg at 2.3 Å", "on_the_relaxed_bare_face": "each element's outermost atom lies at a depth of 0.0 Å for Ca and 0.1 Å for Ag", "note": "The lattice lengths are the unstrained crystal's, and the bare levels the strained film's.", "bare_work_function_eV": 3.17}, "fit": "2 cells of CaAg(001) on 2 of Si₃N₄(10-10), with [110] along [0001], in 44.1 Å² and 104 atoms; the film is strained by +2.2% and −3.8% in the plane and +0.9% along its normal", "values": {"electron_barrier_eV": 3.67, "hole_barrier_eV": 2.12, "work_of_separation_J_per_m2": 2.36, "shortest_distance_across_A": 2.34, "interface_dipole_eV": -2.25}, "standard_errors": {}, "definitions": {"electron_barrier_eV": "The substrate's conduction edge less the Fermi level.", "hole_barrier_eV": "The Fermi level less the substrate's valence edge.", "work_of_separation_J_per_m2": "The energy to part the interface into two relaxed slabs, with the film still strained.", "shortest_distance_across_A": "The shortest distance between an atom of the substrate and one of the film.", "interface_dipole_eV": "How far joining raises the film's levels against the substrate's, from where a common vacuum level puts them."}, "search": ["the learned potential PET-MAD, with D3's dispersion, relaxed 32 placings, and has a work of separation of 2.51 J/m² for this one", "Si₃N₄ ends, before relaxing and in one cell of its face, in Si, N₃ at 0.6 Å, Si at 1.1 Å, Si at 1.5 Å", "CaAg ends, before relaxing and in one cell of its face, in CaAg, CaAg at 2.3 Å"], "other_endings": [], "bonding": "shortest distance across 2.34 Å (Ca–N, the film's atom first); contacts within 1.17 times their covalent radii and 0.7 Å of both atoms' shortest: Ca–N 9.1 per nm² at 2.34–2.89 Å, Ag–N 4.5 per nm² at 2.39–2.44 Å, Ag–Si 4.5 per nm² at 2.52–2.62 Å, Ca–Si 9.1 per nm² at 2.96–3.22 Å", "structure": {"cell_A": [[-5.805, 0.0, 0.0], [-2.903, -7.597, 0.0], [0.0, 0.0, 43.2]], "symbols": "Si N N N Si Si N N Si Si N N N Si Si N N N Si Si N N Si Si N N N Si Si N N N Si Si N N Si Si N N N Si Si N N N Si Si N N Si Si N N N Si Si N N N Si Si N N Si Si N N N Si Si N N N Si Si N N Si Si N N N Si Ca Ag Ca Ag Ca Ag Ca Ag Ca Ag Ca Ag Ca Ag Ca Ag Ca Ag Ca Ag", "substrate_atoms": 84, "positions_from_the_learned_potential_A": [[-5.08, -0.23, 7.22], [-3.63, -3.8, 7.04], [-3.63, -1.03, 7.16], [-5.08, -6.21, 7.35], [-3.63, -5.27, 7.75], [-3.63, -2.59, 8.12], [-5.08, -2.32, 9.07], [-3.63, -5.25, 9.51], [-5.08, -5.19, 10.45], [-5.08, -2.2, 10.81], [-3.63, -1.36, 11.25], [-5.08, -6.58, 11.47], [-5.08, -3.79, 11.47], [-3.63, -7.38, 11.96], [-5.08, -4.01, 13.2], [-3.63, -0.0, 13.68], [-3.63, -4.82, 13.7], [-5.08, -2.43, 13.9], [-3.63, -1.59, 14.35], [-3.63, -6.22, 14.72], [-5.08, -6.19, 15.67], [-3.63, -1.41, 16.07], [-5.08, -1.38, 17.02], [-5.08, -6.0, 17.39], [-3.63, -5.17, 17.84], [-5.08, -2.78, 18.04], [-5.08, -7.6, 18.06], [-3.63, -3.58, 18.54], [-5.08, -0.22, 19.78], [-3.63, -3.78, 20.26], [-3.63, -1.01, 20.3], [-5.08, -6.22, 20.44], [-3.63, -5.39, 20.88], [-3.64, -2.42, 21.32], [-5.08, -2.39, 22.3], [-3.64, -5.22, 22.6], [-5.07, -5.21, 23.56], [-5.09, -2.42, 24.06], [-3.61, -1.58, 24.54], [-5.09, -6.71, 24.51], [-5.09, -3.97, 24.71], [-3.6, -7.47, 25.0], [-2.18, -0.23, 7.22], [-6.53, -3.8, 7.04], [-0.73, -1.03, 7.16], [-7.98, -6.21, 7.35], [-6.53, -5.27, 7.75], [-6.53, -2.59, 8.12], [-2.18, -2.32, 9.07], [-6.53, -5.25, 9.51], [-2.18, -5.19, 10.45], [-2.18, -2.2, 10.81], [-0.73, -1.36, 11.25], [-7.98, -6.58, 11.47], [-2.18, -3.79, 11.47], [-6.53, -7.38, 11.96], [-2.18, -4.01, 13.2], [-0.73, -0.0, 13.68], [-6.53, -4.82, 13.7], [-2.18, -2.43, 13.9], [-0.73, -1.59, 14.35], [-6.53, -6.22, 14.72], [-7.98, -6.19, 15.67], [-0.73, -1.41, 16.07], [-2.18, -1.38, 17.02], [-7.98, -6.0, 17.39], [-6.53, -5.17, 17.84], [-2.18, -2.78, 18.04], [-7.98, -7.6, 18.06], [-6.53, -3.58, 18.54], [-2.18, -0.22, 19.78], [-6.53, -3.79, 20.26], [-0.72, -1.01, 20.3], [-7.98, -6.22, 20.45], [-6.52, -5.39, 20.89], [-6.52, -2.42, 21.32], [-2.18, -2.39, 22.26], [-6.51, -5.22, 22.61], [-2.18, -5.2, 23.52], [-2.17, -2.42, 23.99], [-0.75, -1.55, 24.54], [-7.98, -6.73, 24.35], [-2.16, -3.96, 24.67], [-6.57, -7.51, 24.95], [-6.64, -5.13, 36.16], [-3.77, -4.06, 36.11], [-5.09, -2.38, 33.87], [-2.14, -3.45, 33.88], [-6.56, -5.11, 31.55], [-3.67, -4.01, 31.55], [-5.06, -2.45, 29.28], [-2.16, -3.62, 29.07], [-6.56, -4.82, 26.36], [-3.68, -4.07, 26.66], [-2.29, -1.33, 36.16], [-5.22, -0.26, 36.11], [-3.64, -6.18, 33.87], [-6.5, -7.25, 33.88], [-2.2, -1.31, 31.55], [-5.13, -0.21, 31.55], [-3.72, -6.12, 29.2], [-6.54, -7.18, 29.27], [-2.25, -1.4, 27.07], [-5.18, -0.09, 27.14]], "relaxed_positions_A": [[-5.08, -0.23, 7.22], [-3.63, -3.8, 7.04], [-3.63, -1.03, 7.16], [-5.08, -6.21, 7.35], [-3.63, -5.27, 7.75], [-3.63, -2.59, 8.12], [-5.08, -2.32, 9.07], [-3.63, -5.25, 9.51], [-5.08, -5.19, 10.45], [-5.08, -2.2, 10.81], [-3.63, -1.36, 11.25], [-5.08, -6.58, 11.47], [-5.08, -3.79, 11.47], [-3.63, -7.38, 11.96], [-5.08, -4.01, 13.2], [-3.63, 0.0, 13.68], [-3.63, -4.82, 13.7], [-5.08, -2.43, 13.9], [-3.63, -1.59, 14.35], [-3.63, -6.22, 14.72], [-5.08, -6.19, 15.67], [-3.63, -1.41, 16.07], [-5.08, -1.38, 17.02], [-5.08, -6.0, 17.39], [-3.63, -5.17, 17.84], [-5.08, -2.78, 18.04], [-5.08, -7.6, 18.06], [-3.63, -3.58, 18.54], [-5.08, -0.22, 19.78], [-3.64, -3.78, 20.26], [-3.63, -1.02, 20.3], [-5.08, -6.21, 20.43], [-3.63, -5.39, 20.89], [-3.64, -2.42, 21.33], [-5.09, -2.38, 22.31], [-3.64, -5.22, 22.6], [-5.07, -5.22, 23.57], [-5.1, -2.41, 24.08], [-3.61, -1.6, 24.56], [-5.1, -6.72, 24.51], [-5.09, -3.98, 24.71], [-3.59, -7.45, 25.07], [-2.18, -0.23, 7.22], [-6.53, -3.8, 7.04], [-0.73, -1.03, 7.16], [-7.98, -6.21, 7.35], [-6.53, -5.27, 7.75], [-6.53, -2.59, 8.12], [-2.18, -2.32, 9.07], [-6.53, -5.25, 9.51], [-2.18, -5.19, 10.45], [-2.18, -2.2, 10.81], [-0.73, -1.36, 11.25], [-7.98, -6.58, 11.47], [-2.18, -3.79, 11.47], [-6.53, -7.38, 11.96], [-2.18, -4.01, 13.2], [-0.73, 0.0, 13.68], [-6.53, -4.82, 13.7], [-2.18, -2.43, 13.9], [-0.73, -1.59, 14.35], [-6.53, -6.22, 14.72], [-7.98, -6.19, 15.67], [-0.73, -1.41, 16.07], [-2.18, -1.38, 17.02], [-7.98, -6.0, 17.39], [-6.53, -5.17, 17.84], [-2.18, -2.78, 18.04], [-7.98, -7.6, 18.06], [-6.53, -3.58, 18.54], [-2.18, -0.22, 19.78], [-6.53, -3.78, 20.26], [-0.72, -1.02, 20.29], [-7.98, -6.21, 20.44], [-6.53, -5.39, 20.89], [-6.53, -2.42, 21.32], [-2.18, -2.39, 22.27], [-6.52, -5.22, 22.6], [-2.18, -5.21, 23.52], [-2.17, -2.42, 24.01], [-0.76, -1.56, 24.6], [-7.99, -6.75, 24.32], [-2.15, -3.98, 24.68], [-6.59, -7.52, 25.0], [-6.61, -5.18, 36.2], [-3.74, -4.11, 36.16], [-5.06, -2.43, 33.91], [-2.11, -3.5, 33.92], [-6.53, -5.16, 31.59], [-3.64, -4.06, 31.59], [-5.03, -2.5, 29.29], [-2.12, -3.67, 29.12], [-6.53, -4.85, 26.34], [-3.64, -4.09, 26.61], [-2.25, -1.38, 36.2], [-5.19, -0.31, 36.16], [-3.61, -6.23, 33.91], [-6.47, -7.3, 33.92], [-2.17, -1.36, 31.59], [-5.09, -0.26, 31.59], [-3.72, -6.14, 29.18], [-6.52, -7.24, 29.35], [-2.23, -1.45, 27.08], [-5.13, -0.09, 27.17]], "largest_force_eV_per_A": 0.03}, "notes_on_the_results": {"warnings": ["The slab of Si₃N₄ carries a field, by which its levels are put 0.19 eV higher at the interface than in its middle. The values are less sure for that.", "Alone, the slab of Si₃N₄ has states deep in its gap, as a face that isn't fully reconstructed does. Its bare levels, the dipole and the work may therefore be far from a real surface's, and so may the line-up where the crystals hardly bond."]}, "run_times": ["structure search with the learned potential PET-MAD and D3 (104 atoms): 330 s on 16 vCPUs (AMD EPYC).", "r²SCAN+rVV10 potentials and edges of a bulk crystal in our DFT code (14 atoms): 7 s on 16 vCPUs (AMD EPYC).", "HSE06 band edges of a bulk crystal in our DFT code (14 atoms): 12 s on 16 vCPUs (AMD EPYC).", "r²SCAN+rVV10 relaxation of a slab in our DFT code, 2 runs (84 to 104 atoms): 158 to 169 s each on 16 vCPUs (AMD EPYC, Intel Xeon).", "r²SCAN+rVV10 single point of a slab in our DFT code, 2 runs (84 to 104 atoms): 64 to 138 s each on 16 vCPUs (AMD EPYC).", "r²SCAN+rVV10 relaxation of a slab in our DFT code (20 atoms): 48 s on 16 vCPUs (AMD EPYC).", "r²SCAN+rVV10 single point of a slab in our DFT code (20 atoms): 46 s on 16 vCPUs (AMD EPYC)."]}